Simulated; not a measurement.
{"reaction": "RhCl(CO)2 + NH3 → RhH(NH2)Cl(CO)2", "what": "Oxidative addition in the gas: the metal inserts into the N–H bond of NH3.", "about": "One reaction of two uncharged molecules in the gas. The first is a precursor for atomic layer or chemical vapour deposition, a fragment of one or the product of its earlier exchanges, and the other a co-reactant, etchant, by-product or radical that it may meet. Such reactions run where doses overlap, and are only analogues of those on a surface. The reaction was listed by rule, so the same pair may react faster in another way, and its molecules may never have been made. Each is taken as a monomer, though some, such as BH3 and many of Al's, dimerise. Formulas show which atoms are joined, and no multiple bonds.", "method": {"program": "PySCF 2.15.1, in Gaussian basis sets with density fitting. Elements beyond Kr have scalar-relativistic core potentials, and lighter ones no relativity.", "search": "The learned potential OrbMol-v2 searched each molecule's shapes, conformers and spins. It sought the path from random guesses with the bonds half made, and by drawing the free molecules together, and followed each saddle down on both sides. Isomers of one complex are taken to interconvert freely.", "structures": "The lowest few forms of each molecule and the lowest path's saddles were relaxed in ωB97X-D3(BJ), in def2-TZVP with def2-SVP on C and H. So were that path's intermediates, and the reactants' complex and the deepest one where the potential binds them by over 34 kJ/mol, in one whole spin. That functional also gave the harmonic vibrations (by finite differences), the dipoles, the Mayer bond orders and the Hirshfeld charges, whose free atoms are spherical, spin-restricted Hartree–Fock ones.", "energies": "Single points on those structures in def2-TZVPD, with no counterpoise correction. ωB97M-V is the main method, and each molecule has the spin that is lowest in it. Open shells are unrestricted, and so is a singlet saddle, pair's complex or molecule with a partly filled d shell, where ωB97X-D3(BJ) finds that lower. Those states were tested for stability only in that functional, from which the others start. The d⁰ molecules of Cr, Ru and Os were tested too, unless a doubt says otherwise, but are taken as open shells only where all four functionals prefer that by 8 kJ/mol or more, since exact exchange favours it. Other singlet molecules are restricted and untested. r²SCAN has no exact exchange, and usually puts barriers too low. Spin–orbit coupling is left out, but for the levels of free O, OH and halogen atoms, which are from separate first-order PBE0 runs in our DFT code.", "CCSD(T)": "On restricted Hartree–Fock orbitals with a frozen core, in def2-TZVPP, plus MP2's change on going to def2-QZVPP. It isn't extrapolated to a complete basis. Transition metals' outer s and p shells, and the d shells of Ga to Br and In to I, are correlated in these valence bases with no counterpoise correction, which overbinds their saddles and complexes (by up to 26 kJ/mol, or 39%, in a few tests in MP2).", "thermal_terms": "Ideal gases at 1 bar, of rigid rotors with unscaled harmonic vibrations, each in one conformer. The entropy of modes under about 100 cm⁻¹ is damped by Grimme's formula. All the methods share these terms.", "rates": "Transition-state theory from the free reactants over each saddle, with Eckart's tunnelling. That is in series with their meeting, as hard spheres 5 Å across, and with the products' parting, by detailed balance with such a meeting (or for a single product, with its falling apart at kT/h). They're forward rates, in the limit of high pressure, with any complex in a steady state. An error of 10 kJ/mol changes one eightfold at 300 °C. The shared entropies' error can be tenfold too, and isn't in the spread."}, "known_errors": ["Against measurements on small molecules, ωB97M-V missed three of our five marks. Its reaction enthalpies are off by 7 kJ/mol on average (8%) in 27 cases with no transition metal, which passed, and by 20 (24%) in 14 with one, which missed. Its 16 rates of abstraction are off threefold on average, which passed. Its 12 other rates are off twentyfold, and their changes between like cases by 106%, which missed. The worst are its only two of transition metals: Ti(NMe2)4 with NH3 is ten million times too slow, for no known reason, and Fe(CO)4 with H2, which changes spin, 20,000 times too fast. Its 20 activation energies are off by 7 kJ/mol (42%), which missed. In that order CCSD(T), which lacks that Ti case, is off by 6%, 16%, elevenfold, eightfold and 21%. Four more cases have no calculated rate. Nearly all the rates are of silanes and germanes, and none is of Mo, W, Ru, Rh or Ir, nor of an exchange between centres, a silylation, an addition to an oxo or a transfer of O.", "In 47 random cases with a rate, most of them small, a separate search from other random starts gave one over ten times higher in 1 (2%), by 300,000 times, and over ten times lower in 2.", "DFT refines only the potential's lowest saddle for a stage, unless that fails. "], "molecules": {"RhCl(CO)2": {"spin": "singlet", "charges_e": ["Rh +0.27"], "dipole_D": 3.4, "symmetry_number": 1}, "NH3": {"spin": "singlet", "reacting_bonds": ["N–H 1.01 Å, order 1.00"], "charges_e": ["N -0.33"], "dipole_D": 1.7, "symmetry_number": 3}, "RhH(NH2)Cl(CO)2": {"spin": "singlet", "reacting_bonds": ["Rh–N 1.93 Å, order 1.00", "Rh–H 1.51 Å, order 0.91"], "charges_e": ["Rh +0.37"], "dipole_D": 4.42, "symmetry_number": 1}}, "the_parted_bond_in_the_product": "N–H 2.75 Å, order 0.04", "reaction_enthalpy_at_298_K_kJ_mol": {"ωB97M-V": 31.4, "PW6B95-D3(BJ)": 39.7, "PBE0-D3(BJ)": 32.3, "r²SCAN-D4": 7.1, "CCSD(T)": 25.5, "range": "32.6 kJ/mol, 120% of their mean size", "signs": "agree"}, "of_which_zero_point_kJ_mol": 1.9, "reaction_entropy_at_298_K_J_mol_K": -150.7, "ωB97M-V_reaction_free_energy_at_1_bar_kJ_mol": {"100 °C": 87.7, "200 °C": 102.6, "300 °C": 117.2, "400 °C": 131.5}, "paths": [{"whole_spin": "singlet", "tries": 256, "path": "The lowest found. A lower one may exist.", "stages": [{"saddle_between": "the reactants' complex and the product, by descents in DFT", "imaginary_mode_cm-1": "870i", "enthalpy_over_the_free_reactants_at_298_K_kJ_mol": {"ωB97M-V": 56.5, "PW6B95-D3(BJ)": 60.9, "PBE0-D3(BJ)": 52.7, "r²SCAN-D4": 29.0, "CCSD(T)": 46.4, "range": "31.9 kJ/mol, 65% of their mean size", "signs": "agree"}, "of_which_zero_point_kJ_mol": -1.9, "entropy_at_298_K_J_mol_K": -155.1, "parting": ["N–H 1.78 Å, order 0.31"], "forming": ["Rh–N 1.97 Å, order 0.77", "Rh–H 1.55 Å, order 0.72"], "charge_on_the_first_reactants_atoms_e": 0.08, "structure_Å": "Rh 0.00 0.00 0.00; C -0.22 1.87 -0.08; O -0.37 3.00 -0.10; C 0.40 -0.22 -1.89; O 0.56 -0.41 -2.99; Cl 0.30 -2.28 0.15; N -0.59 -0.03 1.88; H -1.50 -0.13 0.36; H -0.78 -0.96 2.23; H -1.24 0.64 2.28"}], "lowest_complexes_found": [{"what": "the reactants' complex", "enthalpy_over_the_free_reactants_at_298_K_kJ_mol": {"ωB97M-V": -152.6, "PW6B95-D3(BJ)": -146.7, "PBE0-D3(BJ)": -152.5, "r²SCAN-D4": -153.9, "range": "7.2 kJ/mol, 5% of their mean size", "signs": "agree"}, "entropy_at_298_K_J_mol_K": -148.5, "parting": ["N–H 1.02 Å, order 0.95"], "forming": ["Rh–N 2.13 Å, order 0.43", "Rh–H 2.54 Å, order 0.00"], "charge_on_the_first_reactants_atoms_e": -0.23}]}], "rates": {"°C": [100, 200, 300, 400], "log10_rate_constant_cm3_per_molecule_and_s": {"ωB97M-V": [-22.2, -20.4, -19.2, -18.3], "PW6B95-D3(BJ)": [-22.8, -20.9, -19.6, -18.6], "PBE0-D3(BJ)": [-21.7, -20.0, -18.8, -18.0], "r²SCAN-D4": [-18.3, -17.4, -16.7, -16.1], "CCSD(T)": [-20.8, -19.3, -18.2, -17.5], "range": [4.5, 3.5, 2.9, 2.5]}, "ωB97M-V_log10_chance_per_collision": [-12.9, -11.2, -10.0, -9.1], "ωB97M-V_limited_at_300_°C_by": "a saddle", "ωB97M-V_tunnelling_factor_at_the_highest_saddle": [1.7, 1.4, 1.2, 1.2]}, "doubts": ["A single product has to lose its energy in collisions, so at a reactor's low pressure the rate can be far lower, or the product may fall apart in another way.", "Some of these results are doubtful; see the notes after them."], "notes_on_the_results": {"doubts": ["At 100 °C and 1 bar a complex's free energy in ωB97M-V is 97 kJ/mol under both the free reactants' and the products'. So once collisions have cooled it the pair can be held there, and the products may come far more slowly than this rate, which counts only free reactants."]}, "run_times": ["search over shapes, conformers and spins, with the learned potential OrbMol-v2, 3 runs (4 to 10 atoms): 12 to 43 s each on 4 vCPUs (AMD EPYC, Intel Xeon).", "ωB97X-D3(BJ) relaxations and vibrations, and single points in four functionals, in PySCF (6 atoms): 1,873 s on 16 vCPUs (AMD EPYC).", "ωB97X-D3(BJ) relaxations and vibrations, and single points in four functionals, in PySCF (4 atoms): 16 s on 4 vCPUs (AMD EPYC).", "ωB97X-D3(BJ) relaxations and vibrations, and single points in four functionals, in PySCF (10 atoms): 658 s on 8 vCPUs (AMD EPYC).", "search for a reaction's path, with the learned potential OrbMol-v2, 3 runs (10 atoms): 140 to 323 s each on 16 vCPUs (AMD EPYC, Intel Xeon).", "ωB97X-D3(BJ) saddle search and vibrations, and single points in four functionals, in PySCF (10 atoms): 996 s on 8 vCPUs (AMD EPYC).", "ωB97X-D3(BJ) relaxation of a complex, its vibrations, and single points in four functionals, in PySCF (10 atoms): 519 s on 8 vCPUs (AMD EPYC).", "CCSD(T) in a triple-zeta basis, and MP2 in that and a quadruple-zeta one, in PySCF, 2 runs (10 atoms): 971 to 1,535 s each on 16 vCPUs (AMD EPYC, Intel Xeon).", "CCSD(T) in a triple-zeta basis, and MP2 in that and a quadruple-zeta one, in PySCF (6 atoms): 564 s on 8 vCPUs (AMD EPYC).", "CCSD(T) in a triple-zeta basis, and MP2 in that and a quadruple-zeta one, in PySCF (4 atoms): 8 s on 4 vCPUs (AMD EPYC)."]}